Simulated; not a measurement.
{"series": "Pairs of Cl on a site of O with a defect between the sites in monoclinic ZrO2, at the charge -1", "what_changes": "the partner", "about": "These values are gathered from the members' own records, and the series may have further members that aren't given here. A pair of members is compared in the methods that have both. The methods disagree on it if two put it in opposite orders, each by more than any stated margin, and it's otherwise too close to tell if one is within that margin. Signs are counted likewise. A percentage is null where the mean size is within the margin. Agreement between methods doesn't show that they're right.", "quantities": [{"quantity": "the relaxation volume with the Fermi level tied to the valence band's edge, in Å³", "methods_and_checks": ["Plane-wave PAW DFT, from supercells' stresses, with each method on its own lattice. Against measurements, and as a share of their mean size, HSE06 missed the volumes of 12 dopants in Si, Ge, GaAs and diamond by 20% on average, the pressure shifts of 16 levels in Si, Ge, GaAs and InP by 19%, and the traceless dipoles of 6 defects in Si and diamond by 26%, with every clear sign right. Most of those levels' shifts are largely the band's own. No other host was checked, and so no oxide or nitride."], "members": [{"member": "an interstitial F", "HSE06": 9.4, "DD-r²SCAN": 11.4, "r²SCAN": 11.4}, {"member": "an interstitial H", "HSE06": 7.2, "DD-r²SCAN": 8.5, "r²SCAN": 8.5}, {"member": "an interstitial O", "HSE06": 7.1, "DD-r²SCAN": 8.7, "r²SCAN": 9.1}], "agreement": {"margin": 0.7, "all methods": {"on_each_member's_sign": {"agree": 3, "disagree": 0}, "on_each_pair's_order": {"agree": 2, "disagree": 0, "too_close_to_tell": 1}}, "DD-r²SCAN against HSE06": {"on_each_member's_sign": {"agree": 3, "disagree": 0}, "on_each_pair's_order": {"agree": 2, "disagree": 0, "too_close_to_tell": 1}, "mean_difference": 1.63, "mean_absolute_difference_as_percent_of_the_mean_size": 20.7, "mean_absolute_difference_in_changes_between_members_as_percent_of_their_mean_size": 30.4}, "r²SCAN against HSE06": {"on_each_member's_sign": {"agree": 3, "disagree": 0}, "on_each_pair's_order": {"agree": 2, "disagree": 0, "too_close_to_tell": 1}, "mean_difference": 1.77, "mean_absolute_difference_as_percent_of_the_mean_size": 22.4, "mean_absolute_difference_in_changes_between_members_as_percent_of_their_mean_size": 30.4}}}]}